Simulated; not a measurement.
{"title": "Diffusion of Ir through Mo₂C, as an interstitial", "series": ["Guests in Mo₂C, between the sites", "Ir in conducting carbides, between the sites"], "method": "Plane-wave PAW DFT in our DFT code, in a neutral periodic cell of the ideal crystal, of fixed size, at 0 K, with no zero-point energy or spin–orbit coupling. The learned potential PET-OMat-S 1.0 proposed starting structures, and gives none of the values. r²SCAN relaxed them with quicker settings: a 2×2×2 k-mesh, a smearing of 0.2 eV, coarser grids, larger cores for a host's late metals, and plane waves that fade out around 390 eV. r²SCAN's energies are single points at those structures, on a 6×6×5 mesh (interpolated from a coarser one) with that cutoff at 570 eV and a search for lower electronic and magnetic states, and are extrapolated from a smearing of 0.1 eV to none. PBEsol, RPBE and optB86b-vdW gave single points on the coarse mesh, with spin only where r²SCAN has moments and with those structures stretched to each one's own lattice, and take r²SCAN's correction for the mesh.", "search": "The potential found 20 forms and tried 82 paths between them. r²SCAN then made 25 relaxations, screened the saddles that could matter by single points, and made 11 climbing-image elastic bands, from bent starts. No saddle's vibrations were calculated. The search lets the guest push out a host atom that stays near, but adds no other defect to the ideal crystal. This is diffusion through the perfect lattice, while in a real film grain boundaries are often much faster.", "definitions": "The migration barrier is the highest saddle of the lowest path found on which the guest can travel without end, over the defect's lowest form. The highest saddle over the guest's own element is the solution energy plus the barrier. The guest comes from face-centred cubic Ir. The host's formation energy takes its carbon from diamond. A relaxation volume is by how much the defect would swell the crystal at a fixed shape (which the bulk modulus also assumes), and directions are on the conventional cell's three axes.", "known_errors": "Interstitials' barriers in compounds haven't been checked against measurements. In tests, a final mesh 1.6 times as dense moved 9 barriers by 0.01 eV on average (0.4% of their size, and 0.03 eV at most), and 21 vacancies' formation energies by 0.03 eV on average (1.4% of their size, and 0.13 eV at most). Cells of twice the size moved 14 barriers by 0.09 eV on average (3.0% of their size, and 0.39 eV at most), and 12 vacancies' formation energies by 0.07 eV on average (2.3% of their size, and 0.29 eV at most). VASP in our DFT code's place moved 7 barriers by 0.01 eV on average (0.3% of their size, and 0.02 eV at most), and 4 vacancies' formation energies by 0.01 eV on average (0.3% of their size, and 0.02 eV at most). The search can miss a lower path or form. Of 53 routes that a test searched again, twice as hard and with other potentials, 4 ended with a saddle or a resting form over 0.1 eV lower, and 2 with one that much higher, by up to 23% of the barrier. ", "doubts": ["Some of these results are doubtful; see the notes after them."], "host": {"name": "Mo₂C", "structure": "anti-α-PbO₂ type", "space_group": "Pbcn (60)", "r²SCAN lattice constants, Å": [4.725, 6.052, 5.209], "r²SCAN bulk modulus, GPa": 308, "supercell": "144 sites, at least 12.05 Å from their images", "formation energy, eV per atom": {"r²SCAN": -0.17, "PBEsol": -0.2, "RPBE": -0.18, "optB86b-vdW": -0.19}, "r²SCAN mean Bader charges, e": {"Mo": 0.8, "C": -1.61}, "r²SCAN chemical potentials, in eV from the pure elements'": {"Mo-rich": {"Mo": 0.0, "C": -0.51}, "C-rich": {"Mo": -0.25, "C": 0.0}}}, "values": {"migration barrier, eV": {"r²SCAN": 0.8, "PBEsol": 0.72, "RPBE": 0.75, "optB86b-vdW": 0.72}, "solution energy, eV": {"r²SCAN": 5.54, "PBEsol": 5.7, "RPBE": 5.5, "optB86b-vdW": 5.46}, "highest saddle over the guest's own element, eV": {"r²SCAN": 6.34, "PBEsol": 6.42, "RPBE": 6.25, "optB86b-vdW": 6.19}, "directions": "That barrier is for travel along [0 0 1] or any equivalent.", "migration barrier in all three dimensions, eV": {"r²SCAN": 1.4, "PBEsol": 1.65, "RPBE": 1.41, "optB86b-vdW": 1.59}, "agreement": "r²SCAN, PBEsol, RPBE and optB86b-vdW put the migration barrier from 0.72 to 0.80 eV, a spread of 10% of r²SCAN's value."}, "rates": {"about": "Each is log₁₀ of a rate in s⁻¹, as ν exp(−E/kT) with that functional's energy. ν is 2.5 THz, the frequency in a sine-shaped well of the limiting hop's r²SCAN height, length and mass. That leaves out the entropy and the number of equivalent hops, which can add two or more decades, and an error of 0.1 eV is 0.75 decades at 400 °C.", "one interstitial's passages over the highest saddle": {"100 °C": {"r²SCAN": 1.6, "PBEsol": 2.6, "RPBE": 2.3, "optB86b-vdW": 2.6}, "400 °C": {"r²SCAN": 6.4, "PBEsol": 7.0, "RPBE": 6.8, "optB86b-vdW": 7.0}, "800 °C": {"r²SCAN": 8.7, "PBEsol": 9.0, "RPBE": 8.9, "optB86b-vdW": 9.0}}}, "the lowest form, in r²SCAN": {"form": "The guest lies off the sites, 1.53 Å from the nearest. Empty or shared site: Mo (1.5 Å from the guest). An atom of Mo (2.3 Å from the guest) lies off the sites, 2.09 Å from an atom of C.", "guest's nearest atoms' distances, Å": {"C": [2.26, 2.51, 2.68], "Mo": [2.29, 2.38, 2.49, 2.51, 2.72, 2.76]}, "guest's Bader charge, e": -0.75, "guest's Bader volume, Å³": 16.5, "guest's moment, μB": 0.0, "relaxation volume, Å³": 17.6, "atoms around the guest (x y z from it, Å)": "C 2.17 -0.15 -0.61; Mo 1.60 -0.51 1.56; Mo -1.60 1.76 0.13; Mo -1.50 -1.96 0.32; C -2.42 -0.16 -0.62; Mo 1.13 1.51 -1.66; C -0.12 -1.77 2.00; Mo 1.22 -1.83 -1.60; Mo -1.31 -0.14 -2.43; Mo -1.20 -0.14 2.78; C -0.06 2.97 -0.70; Mo 1.06 2.76 1.07; C -0.09 -3.20 -0.65; C 2.37 1.37 2.03; C -2.47 1.34 1.98"}, "the highest saddle, in r²SCAN": {"on a hop in which": "the guest moves 1.79 Å", "guest's nearest atoms' distances, Å": {"C": [2.25, 2.26, 2.56], "Mo": [2.34, 2.48, 2.64, 2.65, 2.77, 2.79, 2.91]}, "guest's Bader charge, e": -0.62, "guest's Bader volume, Å³": 16.4, "guest's moment, μB": 0.0, "relaxation volume, Å³": 16.6, "atoms around the guest (x y z from it, Å)": "C -1.79 -0.30 1.32; C 0.46 -1.81 -1.27; Mo -1.74 -1.29 -0.90; Mo 1.96 1.41 0.56; C -1.89 1.13 -1.31; Mo 1.80 -1.88 0.44; Mo -0.63 1.24 2.26; Mo 1.70 -0.34 -2.16; Mo -0.65 2.68 -0.38; Mo -0.65 -1.81 2.18; C 0.54 2.77 1.35; Mo -0.63 1.13 -2.94; C 2.94 -0.30 1.35; Mo -3.01 1.17 0.42; C 2.92 1.18 -1.28"}, "path": {"about": "Energies here are r²SCAN's with the quicker settings, over form A, which is the lowest with the final ones. These hops can be repeated without end, and each round advances the guest by 2.6 Å along [0 0 1] on average.", "forms": {"A": {"energy, eV": 0.0, "form": "The guest lies off the sites, 1.53 Å from the nearest. Empty or shared site: Mo (1.5 Å from the guest). An atom of Mo (2.3 Å from the guest) lies off the sites, 2.09 Å from an atom of C."}}, "hops": [{"from": "A", "to": "A", "in which": "the guest moves 1.79 Å", "top, eV": 0.79}, {"from": "A", "to": "A", "in which": "the guest moves 1.28 Å", "top, eV": 0.13}]}, "notes_on_the_results": {"doubts": ["With the quicker settings r²SCAN also found a structure 0.48 eV under the lowest interstitial, in which the defect has come apart or disordered the host. It isn't counted."]}, "run_times": ["r²SCAN relaxation of the perfect supercell, in our DFT code (144 atoms): 133 s on 16 vCPUs (AMD EPYC).", "r²SCAN single points at the full cutoff, on the fine mesh with a search for lower electronic states, and on the coarse mesh, in our DFT code, 4 runs (144 to 145 atoms): 51 to 59 s each on one H100.", "single points in PBEsol, RPBE, optB86b-vdW, in our DFT code, 2 runs (144 to 145 atoms): 12 to 53 s each on one H100.", "relaxations of a reference crystal or molecule in each functional, in our DFT code, 8 runs (1 to 12 atoms): 8 to 58 s each on 8 vCPUs (AMD EPYC, Intel Xeon).", "a search for forms and paths with the learned potential PET-OMat-S 1.0, which only proposes structures (145 atoms): 865 s on 8 vCPUs (Intel Xeon).", "a stretch of the search for the lowest path, which is many r²SCAN relaxations and elastic bands, in our DFT code (145 atoms): 581 s on one H100."]}